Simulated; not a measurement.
{"formula": "SnSbF5", "space_group": "Pbcm", "property": "Bader charges", "method": {"name": "r²SCAN+rVV10, with Bader's analysis of the density", "program": "our DFT code", "known_error": "In our tests on over 100 crystals, our DFT code's and VASP's mean charges of an element differed by 0.01 e in the median, and by about 0.3 e at most, in perchlorates, where our DFT code's match a calculation with all the electrons."}, "notes": ["A Bader charge is not an oxidation state: in a salt it's usually smaller, and in an alloy it also counts how the atoms share the space.", "Our own script averages the atoms' charges, and gives any maximum of the density on a bond between two like atoms of a non-metal or metalloid to those atoms.", "The values leave out spin–orbit coupling.", "The remaining notes are on the crystal's structure and ground state.", "The gap of a halide in r²SCAN+rVV10 is typically 25 to 35% too narrow, by our tests."], "caution": "The crystal's structure or ground state is in some doubt; see the notes after the results.", "values": {"mean_charges_e": {"Sn": 1.67, "Sb": 2.24, "F": -0.78}, "mean_basin_volumes_Å3": {"Sn": 20.6, "Sb": 18.9, "F": 14.3}}, "structure": {"cell": {"a": 4.642, "b": 8.894, "c": 10.752}, "sites": [["Sn", "4c", 0.0116, 0.25, 0], ["Sb", "4d", 0.4537, 0.5211, 0.25], ["F", "4d", 0.1915, 0.693, 0.25], ["F", "8e", 0.1524, 0.0411, 0.615], ["F", "8e", 0.3649, 0.1672, 0.1094]], "relaxed_in": "r²SCAN+rVV10", "starting_structure": "a guess, made by putting other elements into another crystal's structure, and relaxing or resizing it with learned potentials"}, "ground_state": {"method": "r²SCAN+rVV10", "program": "our DFT code", "energy_above_hull_meV_per_atom": 0, "magnetic_order": "none"}, "notes_on_the_results": {"notes": ["The remaining notes are on the crystal's structure and ground state.", "Learned potentials relaxed some other structures of this formula and put them higher, and DFT didn't calculate them, so one may still be lower."]}, "run_times": {"this_property": ["Our DFT code, r²SCAN+rVV10 single point with Bader charges (28 atoms, 96 k-points): 18 s on 16 vCPUs (AMD EPYC)."]}}